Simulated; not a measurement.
{"material": "Cmce P(010) on Fm-3m HoN(100)", "family": "junctions of semiconductors and insulators", "design": {"substrate": "HoN", "film": "P", "fit": 1}, "method": "One abrupt interface between two stoichiometric slabs in vacuum, at 0 K, with the film strained to the substrate. Indices are on the axes of each space group's standard setting. Each crystal was relaxed beforehand in r²SCAN+rVV10 in VASP. The learned potential PET-MAD ranked its faces and endings, and with D3 chose the arrangement, and but for magnetic metals and some other magnets set the film's thinning and inner displacements and each slab's far face, which DFT holds as they are. r²SCAN+rVV10 in our DFT code (PAW, 480 eV, dipole correction) relaxed up to 6 Å on each side of the interface, and the same atoms of each slab alone, for up to three pairs of endings. The values are those of the pair with the highest work of separation less the cost of its two cuts, which is the potential's less what the bare slabs gain in DFT. Band edges are those of the unstrained bulk crystals in HSE06, plus any spin–orbit shift from r²SCAN in VASP, lined up by the atoms' potentials in each slab's middle, and followed to the interface along any field there.", "check_against_measurements": {"summary": "The valence offsets were compared with published measurements on 103 pairs, whatever face was measured, and the conduction offsets on 40, many of them derived from measured gaps. They were 0.91 and 0.93 eV off (root mean square). Half of the valence offsets were within 0.38 eV, but 19 missed by over 1 eV, and the worst by 3.9 eV. Sorted afterwards, those with a face that is said to be made neutral by a partly filled plane, or with a warning of a field, did no better than predicting no change, and those with a gap of over 6 eV were about 1.2 eV off. The work and the dipole are unchecked. About a fifth of the library was added after this comparison: most of its magnets, ordered alloys and semimetals, every crystal of over 24 atoms, and those with Pr, Nd or a noble gas.", "properties": {"valence offset": {"bar": "missed, with a mean error in a change of 0.92 eV, against a bar of 0.35 and 1.76 for predicting no change", "least_change_taken_as_resolved": "0.95 eV"}, "conduction offset": {"bar": "missed, with a mean error in a change of 0.70 eV, against a bar of 0.35 and 1.42 for predicting no change", "least_change_taken_as_resolved": "0.95 eV"}}}, "known_limit": "Where our DFT code holds a lanthanide's 4f shell in the core, it uses pslibrary's PAW files with an added f projector. That projector was set by agreement with VASP, so a repeat in VASP isn't wholly independent. Our DFT code often warns that a k-mesh, which is shifted off Γ, lacks the crystal's symmetry. For 107 bulk crystals with that warning, the HSE06 gaps were within 0.1 eV of VASP's. Its effect on the slabs is untested.", "warnings": ["The 4f electrons of Ho are held in the core, as for a trivalent atom, by pslibrary's PAW files with an added f projector that was set by agreement with VASP.", "Nothing tests how far the two crystals would react in time, or whether this interface could be grown. Other faces, endings or oxygen contents can give very different values."], "caution": "Some of these results are doubtful; see the notes after them.", "substrate": {"formula": "HoN", "space_group": "Fm-3m", "lattice_lengths_A": [4.844, 4.844, 4.844], "face": "(100)", "cells_in_the_ending": 1, "outer_planes_before_relaxing": "HoN, HoN at 2.4 Å", "on_the_relaxed_bare_face": "each element's outermost atom lies at a depth of 0.0 Å for Ho and 0.0 Å for N", "hse06_gap_eV": 0.83, "r2scan_rvv10_gap_without_spin_orbit_coupling_eV": 0.37, "spin_orbit_coupling_included": true, "bare_ionisation_energy_eV": 3.9, "bare_electron_affinity_eV": 3.07}, "film": {"formula": "P", "space_group": "Cmce", "lattice_lengths_A": [3.287, 10.659, 4.484], "face": "(010)", "cells_in_the_ending": 1, "outer_planes_before_relaxing": "P₂, P₂ at 2.1 Å", "note": "The lattice lengths are the unstrained crystal's, and the bare levels the strained film's.", "hse06_gap_eV": 0.39, "r2scan_rvv10_gap_without_spin_orbit_coupling_eV": 0.01, "spin_orbit_coupling_included": false, "bare_ionisation_energy_eV": 4.79, "bare_electron_affinity_eV": 4.4}, "fit": "3 cells of P(010) on 4 of HoN(100), with [100] along [011], in 46.9 Å² and 140 atoms; the film is strained by +4.2% and +1.9% in the plane and −1.2% along its normal", "values": {"valence_offset_eV": -0.15, "conduction_offset_eV": -0.59, "work_of_separation_J_per_m2": 0.63, "shortest_distance_across_A": 3.13, "interface_dipole_eV": 0.74, "alignment": "staggered (type II), with the lower conduction edge in P and the higher valence edge in HoN"}, "standard_errors": {"valence_offset_eV": 0.2, "conduction_offset_eV": 0.2, "interface_dipole_eV": 0.2}, "definitions": {"valence_offset_eV": "The film's valence edge less the substrate's.", "conduction_offset_eV": "The film's conduction edge less the substrate's.", "work_of_separation_J_per_m2": "The energy to part the interface into two relaxed slabs, with the film still strained.", "shortest_distance_across_A": "The shortest distance between an atom of the substrate and one of the film.", "interface_dipole_eV": "How far joining raises the film's levels against the substrate's, from where a common vacuum level puts them.", "standard_errors": "Rough allowances for tied endings, a field in a slab, charge in r²SCAN's bands or a semimetal's gap on the k-mesh. They aren't statistical, and leave out the method's own error."}, "search": ["the learned potential PET-MAD, with D3's dispersion, relaxed 32 placings, and has a work of separation of 0.95 J/m² for this one", "HoN ends, before relaxing and in one cell of its face, in HoN, HoN at 2.4 Å", "P ends, before relaxing and in one cell of its face, in P₂, P₂ at 2.1 Å", "the potential has no spin, and was given Y in place of Ho"], "other_endings": [], "bonding": "shortest distance across 3.13 Å (P–Ho, the film's atom first); contacts within 1.17 times their covalent radii and 0.7 Å of both atoms' shortest: P–Ho 8.5 per nm² at 3.13–3.31 Å", "structure": {"cell_A": [[3.425, 0.0, 0.0], [0.0, 13.702, 0.0], [0.0, 0.0, 61.44]], "symbols": "Ho N Ho N Ho N Ho N Ho N Ho N Ho N Ho N Ho N Ho N Ho N Ho N Ho N Ho N Ho N Ho N Ho N Ho N Ho N Ho N Ho N Ho N Ho N Ho N Ho N Ho N Ho N Ho N Ho N Ho N Ho N Ho N Ho N Ho N Ho N Ho N Ho N Ho N Ho N Ho N P P P P P P P P P P P P P P P P P P P P P P P P P P P P P P P P P P P P P P P P P P P P P P P P P P P P P P P P P P P P", "substrate_atoms": 80, "positions_from_the_learned_potential_A": [[1.71, 1.71, 6.72], [3.42, 3.42, 6.77], [0.0, 13.7, 9.12], [1.71, 1.71, 9.1], [1.71, 1.71, 11.59], [0.0, 0.0, 11.59], [0.0, 0.0, 14.01], [1.71, 1.71, 14.01], [1.71, 1.71, 16.43], [-0.0, 3.43, 16.43], [0.0, 0.0, 18.85], [1.71, 1.71, 18.85], [1.71, 1.71, 21.28], [0.0, 0.0, 21.28], [0.0, 0.0, 23.7], [1.71, 1.71, 23.7], [1.72, 1.73, 26.19], [3.42, 0.0, 26.17], [0.0, 13.68, 28.59], [1.74, 1.71, 28.49], [1.71, 5.14, 6.72], [3.42, 6.85, 6.77], [0.0, 3.43, 9.12], [1.71, 5.14, 9.1], [1.71, 5.14, 11.59], [-0.0, 3.43, 11.59], [-0.0, 3.43, 14.01], [1.71, 5.14, 14.01], [1.71, 5.14, 16.43], [-0.0, 6.85, 16.43], [-0.0, 3.43, 18.85], [1.71, 5.14, 18.85], [1.71, 5.14, 21.28], [-0.0, 3.43, 21.28], [-0.0, 3.43, 23.7], [1.71, 5.14, 23.7], [1.71, 5.14, 26.21], [0.0, 3.43, 26.19], [0.0, 3.41, 28.69], [1.71, 5.15, 28.52], [1.71, 8.56, 6.72], [3.42, 10.27, 6.77], [0.0, 6.85, 9.12], [1.71, 8.56, 9.1], [1.71, 8.56, 11.59], [-0.0, 6.85, 11.59], [-0.0, 6.85, 14.01], [1.71, 8.56, 14.01], [1.71, 8.56, 16.43], [-0.0, 10.28, 16.43], [-0.0, 6.85, 18.85], [1.71, 8.56, 18.85], [1.71, 8.56, 21.28], [-0.0, 6.85, 21.28], [-0.0, 6.85, 23.7], [1.71, 8.56, 23.7], [1.71, 8.55, 26.18], [3.42, 6.85, 26.18], [3.42, 6.87, 28.66], [1.68, 8.57, 28.48], [1.71, 11.99, 6.72], [3.42, 13.7, 6.77], [0.0, 10.28, 9.12], [1.71, 11.99, 9.1], [1.71, 11.99, 11.59], [-0.0, 10.28, 11.59], [-0.0, 10.28, 14.01], [1.71, 11.99, 14.01], [1.71, 11.99, 16.43], [-0.0, 13.7, 16.43], [-0.0, 10.28, 18.85], [1.71, 11.99, 18.85], [1.71, 11.99, 21.28], [-0.0, 10.28, 21.28], [-0.0, 10.28, 23.7], [1.71, 11.99, 23.7], [1.71, 11.99, 26.16], [3.42, 10.28, 26.15], [3.42, 10.29, 28.58], [1.71, 11.99, 28.45], [0.68, 2.33, 54.72], [2.39, 3.77, 54.71], [0.68, 1.49, 52.65], [2.39, 0.05, 52.64], [2.4, 2.31, 49.48], [0.68, 3.76, 49.47], [2.4, 1.47, 47.39], [0.69, 0.02, 47.39], [0.68, 2.31, 44.22], [2.4, 3.76, 44.21], [0.68, 1.47, 42.13], [2.4, 0.02, 42.12], [2.4, 2.31, 38.95], [0.68, 3.76, 38.95], [2.4, 1.47, 36.87], [0.69, 0.02, 36.86], [0.66, 2.29, 33.77], [2.38, 3.74, 33.73], [0.65, 1.57, 31.65], [2.38, 0.11, 31.55], [0.68, 11.47, 54.72], [2.39, 12.91, 54.71], [0.68, 10.63, 52.65], [2.39, 9.18, 52.64], [2.4, 11.44, 49.48], [0.68, 12.89, 49.47], [2.4, 10.61, 47.39], [0.69, 9.15, 47.39], [0.68, 11.44, 44.22], [2.4, 12.89, 44.21], [0.68, 10.61, 42.13], [2.4, 9.15, 42.12], [2.4, 11.44, 38.95], [0.68, 12.89, 38.95], [2.4, 10.61, 36.87], [0.69, 9.15, 36.86], [0.68, 11.37, 33.58], [2.39, 12.81, 33.57], [0.68, 10.31, 31.6], [2.41, 8.86, 31.73], [0.68, 6.9, 54.72], [2.39, 8.34, 54.71], [0.68, 6.06, 52.65], [2.39, 4.62, 52.64], [2.4, 6.87, 49.48], [0.68, 8.32, 49.47], [2.4, 6.04, 47.39], [0.69, 4.59, 47.39], [0.68, 6.87, 44.22], [2.4, 8.32, 44.21], [0.68, 6.04, 42.13], [2.4, 4.59, 42.12], [2.4, 6.87, 38.95], [0.68, 8.32, 38.95], [2.4, 6.04, 36.87], [0.69, 4.59, 36.86], [0.69, 6.67, 33.73], [2.4, 8.12, 33.83], [0.67, 5.94, 31.59], [2.4, 4.47, 31.59]], "relaxed_positions_A": [[1.71, 1.71, 6.72], [3.42, 3.42, 6.77], [0.0, 13.7, 9.12], [1.71, 1.71, 9.1], [1.71, 1.71, 11.59], [0.0, 0.0, 11.59], [0.0, 0.0, 14.01], [1.71, 1.71, 14.01], [1.71, 1.71, 16.43], [0.0, 3.43, 16.43], [0.0, 0.0, 18.85], [1.71, 1.71, 18.85], [1.71, 1.71, 21.28], [0.0, 0.0, 21.28], [0.0, 0.0, 23.7], [1.71, 1.71, 23.7], [1.71, 1.71, 26.13], [3.42, 0.01, 26.13], [-0.01, 13.67, 28.48], [1.74, 1.71, 28.44], [1.71, 5.14, 6.72], [3.42, 6.85, 6.77], [0.0, 3.43, 9.12], [1.71, 5.14, 9.1], [1.71, 5.14, 11.59], [0.0, 3.43, 11.59], [0.0, 3.43, 14.01], [1.71, 5.14, 14.01], [1.71, 5.14, 16.43], [0.0, 6.85, 16.43], [0.0, 3.43, 18.85], [1.71, 5.14, 18.85], [1.71, 5.14, 21.28], [0.0, 3.43, 21.28], [0.0, 3.43, 23.7], [1.71, 5.14, 23.7], [1.71, 5.14, 26.14], [-0.0, 3.43, 26.16], [-0.01, 3.4, 28.54], [1.7, 5.15, 28.46], [1.71, 8.56, 6.72], [3.42, 10.27, 6.77], [0.0, 6.85, 9.12], [1.71, 8.56, 9.1], [1.71, 8.56, 11.59], [0.0, 6.85, 11.59], [0.0, 6.85, 14.01], [1.71, 8.56, 14.01], [1.71, 8.56, 16.43], [0.0, 10.28, 16.43], [0.0, 6.85, 18.85], [1.71, 8.56, 18.85], [1.71, 8.56, 21.28], [0.0, 6.85, 21.28], [0.0, 6.85, 23.7], [1.71, 8.56, 23.7], [1.71, 8.56, 26.12], [3.42, 6.85, 26.15], [3.43, 6.87, 28.52], [1.68, 8.58, 28.43], [1.71, 11.99, 6.72], [3.42, 13.7, 6.77], [0.0, 10.28, 9.12], [1.71, 11.99, 9.1], [1.71, 11.99, 11.59], [0.0, 10.28, 11.59], [0.0, 10.28, 14.01], [1.71, 11.99, 14.01], [1.71, 11.99, 16.43], [0.0, 13.7, 16.43], [0.0, 10.28, 18.85], [1.71, 11.99, 18.85], [1.71, 11.99, 21.28], [0.0, 10.28, 21.28], [0.0, 10.28, 23.7], [1.71, 11.99, 23.7], [1.71, 11.99, 26.1], [3.43, 10.27, 26.12], [3.43, 10.3, 28.48], [1.71, 11.99, 28.39], [0.68, 2.29, 54.74], [2.39, 3.73, 54.73], [0.68, 1.45, 52.67], [2.39, 0.01, 52.66], [2.4, 2.26, 49.5], [0.69, 3.71, 49.49], [2.4, 1.43, 47.41], [0.69, -0.02, 47.41], [0.69, 2.26, 44.24], [2.4, 3.71, 44.23], [0.69, 1.43, 42.15], [2.4, -0.02, 42.14], [2.4, 2.26, 38.97], [0.69, 3.71, 38.97], [2.4, 1.43, 36.89], [0.69, -0.02, 36.88], [0.69, 2.28, 33.72], [2.4, 3.75, 33.68], [0.68, 1.59, 31.58], [2.4, 0.12, 31.48], [0.68, 11.43, 54.74], [2.39, 12.87, 54.73], [0.68, 10.59, 52.67], [2.39, 9.14, 52.66], [2.4, 11.4, 49.5], [0.69, 12.85, 49.49], [2.4, 10.57, 47.41], [0.69, 9.11, 47.41], [0.69, 11.4, 44.24], [2.4, 12.85, 44.23], [0.69, 10.57, 42.15], [2.4, 9.11, 42.14], [2.4, 11.4, 38.97], [0.69, 12.85, 38.97], [2.4, 10.57, 36.89], [0.69, 9.11, 36.88], [0.68, 11.37, 33.53], [2.4, 12.82, 33.51], [0.68, 10.31, 31.53], [2.4, 8.85, 31.65], [0.68, 6.86, 54.74], [2.39, 8.3, 54.73], [0.68, 6.02, 52.67], [2.39, 4.57, 52.66], [2.4, 6.83, 49.5], [0.69, 8.28, 49.49], [2.4, 6.0, 47.41], [0.69, 4.55, 47.41], [0.69, 6.83, 44.24], [2.4, 8.28, 44.23], [0.69, 6.0, 42.15], [2.4, 4.55, 42.14], [2.4, 6.83, 38.97], [0.69, 8.28, 38.97], [2.4, 6.0, 36.89], [0.69, 4.55, 36.88], [0.69, 6.65, 33.68], [2.4, 8.11, 33.77], [0.69, 5.93, 31.51], [2.41, 4.46, 31.51]], "largest_force_eV_per_A": 0.015}, "notes_on_the_results": {"warnings": ["r²SCAN all but closes P's gap, so its edges are less sure.", "In r²SCAN's narrower gaps the two crystals' bands overlap, so charge that passes between them may make the offsets too small."]}, "run_times": ["structure search with the learned potential PET-MAD and D3 (140 atoms): 213 s on 16 vCPUs (AMD EPYC).", "r²SCAN+rVV10 potentials and edges of a bulk crystal in our DFT code, 2 runs (2 to 4 atoms): 5 to 6 s each on 16 vCPUs (AMD EPYC).", "HSE06 band edges of a bulk crystal in our DFT code (2 atoms): 7 s on 16 vCPUs (AMD EPYC).", "HSE06 band edges of a bulk crystal in our DFT code (4 atoms): 7 s on 16 vCPUs (AMD EPYC).", "r²SCAN+rVV10 relaxation of a slab in our DFT code, 3 runs (60 to 140 atoms): 55 to 691 s each on 16 vCPUs (AMD EPYC, Intel Xeon).", "r²SCAN+rVV10 single point of a slab in our DFT code, 3 runs (60 to 140 atoms): 18 to 238 s each on 16 vCPUs (AMD EPYC, Intel Xeon)."]}